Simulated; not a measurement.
{"formula": "Ca3Lu4O9", "space_group": "R3", "property": "phonon spectrum", "method": {"name": "harmonic phonons by finite displacements in r²SCAN", "program": "The DFT code for the forces and phonopy 4.13 for the interpolation, with our own scripts for the force constants and sums", "known_error": "In our tests of r²SCAN on insulators without moments, the highest optical frequency at Γ, without any longitudinal shift, was typically 1.3% from the measured one (91 crystals) and the entropy at 298 K 1.2% (62), with nine in ten within about 6 and 4%, but one soft polar mode was 30% too low."}, "notes": ["The force constants are from frozen waves at 4 distinct wavevectors, on a superlattice that is at least 11 Å across.", "The LO–TO splitting is from Born charges and ε∞ found by perturbation theory with r²SCAN.", "The optical frequencies at Γ are without the shift of the longitudinal modes.", "The sums over the modes are given whether or not the crystal survives to each temperature, and leave out anharmonicity and thermal expansion.", "An instability between the calculated wavevectors could be missed, as could a weak one to a uniform strain.", "The Debye temperature is that of a Debye spectrum with the same mean frequency, and can lie far from the usual one, which rests on the sound waves.", "The dispersion's lines are in the reciprocal axes of the conventional cell, and run from Γ up to the wave that doubles the primitive cell. A point with * is interpolated, which is least sure for the lowest branches, and can make a real mode imaginary. At ζ = 0 the longitudinal modes have their shift for that direction.", "Wavevectors q are in the reciprocal axes of the conventional cell.", "The remaining notes are on the crystal's structure and ground state.", "The gap in r²SCAN is typically 20 to 30% too narrow, by our tests."], "structure": {"cell": {"a": 5.705, "c": 24.493}, "sites": [["Ca", "3a", 0, 0, 0], ["Ca", "3a", 0, 0, 0.1749], ["Ca", "3a", 0, 0, 0.5614], ["Lu", "3a", 0, 0, 0.3054], ["Lu", "3a", 0, 0, 0.4308], ["Lu", "3a", 0, 0, 0.7431], ["Lu", "3a", 0, 0, 0.8702], ["O", "9b", 0.0246, 0.7167, 0.3701], ["O", "9b", 0.0585, 0.3444, 0.4793], ["O", "9b", 0.0575, 0.7159, 0.919]], "relaxed_in": "r²SCAN", "starting_structure": "a guess, made by putting other elements into another crystal's structure, and relaxing or resizing it with learned potentials"}, "values": {"has_imaginary_modes": false, "highest_frequency_cm-1": 672, "optical_frequencies_at_gamma_cm-1": [83, 83, 98, 113, 113, 146, 150, 152, 152, 168, 168, 172, 196, 196, 198, 222, 227, 227, 238, 238, 247, 277, 277, 283, 283, 299, 313, 360, 360, 362, 394, 394, 402, 402, 424, 460, 460, 472, 497, 497, 519, 519, 542, 612, 670], "highest_longitudinal_frequency_at_gamma_cm-1": 672, "frequencies_at_zone_boundary_cm-1": {"q = (0, 0, 3/2)": [38, 38, 56, 56, 94, 108, 122, 128, 128, 136, 148, 148, 164, 167, 167, 201, 202, 202, 222, 222, 247, 247, 250, 267, 267, 290, 290, 307, 311, 358, 361, 361, 372, 386, 386, 407, 407, 433, 459, 459, 498, 498, 515, 520, 520, 594, 644, 670], "q = (0, 1/2, 1)": [68, 76, 85, 90, 97, 105, 109, 115, 126, 130, 146, 148, 160, 164, 177, 184, 191, 198, 199, 221, 231, 239, 244, 253, 259, 279, 290, 301, 318, 338, 340, 364, 370, 376, 401, 405, 431, 444, 464, 476, 487, 495, 506, 520, 558, 595, 633, 649], "q = (1/2, 0, 1/2)": [72, 74, 79, 87, 98, 103, 107, 118, 125, 131, 147, 152, 156, 163, 177, 183, 192, 196, 206, 213, 222, 235, 241, 254, 276, 280, 290, 305, 322, 327, 342, 365, 373, 376, 401, 410, 433, 445, 460, 470, 489, 491, 507, 521, 557, 603, 633, 648]}, "dispersion_cm-1": {"(ζ, 0, 0)": {"ζ = 0": [0, 0, 0, 83, 83, 98, 113, 113, 146, 150, 152, 152, 168, 172, 176, 196, 198, 216, 222, 227, 231, 238, 242, 247, 277, 277, 283, 295, 299, 313, 360, 362, 393, 394, 398, 402, 424, 449, 460, 472, 477, 497, 515, 519, 542, 612, 619, 670], "ζ = 3/4*": [52, 69, 77, 87, 93, 101, 113, 118, 128, 136, 149, 153, 156, 167, 179, 190, 195, 202, 210, 222, 230, 241, 251, 262, 274, 278, 287, 299, 315, 324, 351, 364, 369, 382, 404, 415, 429, 438, 456, 468, 483, 500, 509, 520, 547, 597, 636, 658], "ζ = 3/2": [68, 76, 85, 90, 97, 105, 109, 115, 126, 130, 146, 148, 160, 164, 177, 184, 191, 198, 199, 221, 231, 239, 244, 253, 259, 279, 290, 301, 318, 338, 340, 364, 370, 376, 401, 405, 431, 444, 464, 476, 487, 495, 506, 520, 558, 595, 633, 649]}, "(ζ, ζ, 0)": {"ζ = 0": [0, 0, 0, 83, 83, 98, 113, 113, 146, 150, 152, 152, 168, 172, 176, 196, 198, 216, 222, 227, 231, 238, 242, 247, 277, 277, 283, 295, 299, 313, 360, 362, 393, 394, 398, 402, 424, 449, 460, 472, 477, 497, 515, 519, 542, 612, 619, 670], "ζ = 1/3*": [75, 79, 82, 86, 92, 101, 105, 110, 115, 134, 138, 147, 159, 172, 178, 181, 192, 200, 212, 220, 229, 237, 247, 251, 267, 281, 286, 303, 320, 326, 350, 359, 364, 379, 403, 405, 421, 442, 462, 477, 491, 496, 510, 512, 562, 600, 637, 645], "ζ = 1/2": [68, 76, 85, 90, 97, 105, 109, 115, 126, 130, 146, 148, 160, 164, 177, 184, 191, 198, 199, 221, 231, 239, 244, 253, 259, 279, 290, 301, 318, 338, 340, 364, 370, 376, 401, 405, 431, 444, 464, 476, 487, 495, 506, 520, 558, 595, 633, 649]}, "(0, 0, ζ)": {"ζ = 0": [0, 0, 0, 83, 83, 99, 113, 113, 148, 151, 152, 152, 168, 168, 177, 196, 196, 206, 227, 227, 232, 238, 238, 277, 277, 283, 283, 296, 312, 360, 360, 361, 389, 394, 394, 402, 402, 427, 460, 460, 497, 497, 513, 519, 519, 594, 640, 672], "ζ = 3/4*": [22, 23, 62, 69, 71, 98, 119, 127, 134, 142, 153, 156, 162, 172, 173, 198, 198, 200, 223, 226, 239, 243, 246, 270, 272, 287, 288, 300, 313, 356, 359, 365, 381, 387, 391, 404, 406, 430, 459, 460, 496, 499, 514, 518, 521, 594, 642, 671], "ζ = 3/2": [38, 38, 56, 56, 94, 108, 122, 128, 128, 136, 148, 148, 164, 167, 167, 201, 202, 202, 222, 222, 247, 247, 250, 267, 267, 290, 290, 307, 311, 358, 361, 361, 372, 386, 386, 407, 407, 433, 459, 459, 498, 498, 515, 520, 520, 594, 644, 670]}}, "density_of_states": {"bin_width_cm-1": 40, "percent_of_modes": [0, 5, 11, 10, 10, 9, 8, 7, 4, 6, 7, 6, 8, 2, 1, 3, 2]}, "mean_frequency_cm-1": 293, "mean_frequency_by_element_cm-1": {"Ca": 214, "Lu": 143, "O": 386}, "debye_temperature_of_the_mean_frequency_K": 562, "widest_gap_cm-1": 32, "branch_groups": [{"branches": 45, "range_cm-1": [0, 562], "kinetic_energy_percent": {"O": 54, "Lu": 27, "Ca": 20}}, {"branches": 1, "range_cm-1": [594, 612], "kinetic_energy_percent": {"O": 96}}, {"branches": 2, "range_cm-1": [619, 672], "kinetic_energy_percent": {"O": 96}}], "zero_point_energy_meV_per_atom": 54.5, "vibrational_free_energy_meV_per_atom": {"50 K": 54, "100 K": 52, "200 K": 41, "298 K": 21, "600 K": -79, "1000 K": -268}, "vibrational_entropy_J_per_K_mol_atoms": {"50 K": 1.7, "100 K": 6.3, "200 K": 15.6, "298 K": 23.2, "600 K": 38.9, "1000 K": 51.2}, "isochoric_heat_capacity_J_per_K_mol_atoms": {"50 K": 3.8, "100 K": 9.7, "200 K": 17.2, "298 K": 20.6, "600 K": 23.7, "1000 K": 24.5}, "isochoric_specific_heat_at_298_K_J_per_g_K": 0.342, "mean_on_site_force_constant_N_per_m": {"Ca": 126, "Lu": 278, "O": 160}, "rms_displacement_along_one_axis_at_298_K_Å": {"Ca": 0.087, "Lu": 0.066, "O": 0.089}, "rms_displacement_along_one_axis_at_0_K_Å": {"Ca": 0.049, "Lu": 0.029, "O": 0.058}, "rms_displacement_by_axis_at_298_K_Å": {"Ca": {"c": 0.096, "perpendicular to c": 0.082}, "Lu": {"c": 0.064, "perpendicular to c": 0.067}, "O": {"c": 0.092, "perpendicular to c": 0.087}}}, "ground_state": {"method": "r²SCAN", "program": "dft", "energy_above_hull_meV_per_atom": 96, "magnetic_order": "none"}, "notes_on_the_results": {"notes": ["The zone's boundary is listed only where a wave doubles the cell. The softest mode there has 68% of its kinetic energy on Lu, 19% on O and 13% on Ca, and moves the atoms mostly perpendicular to c."]}, "run_times": {"this_property": ["r²SCAN single point, 33 runs (16 atoms, 4×4×4 k-mesh): 20 to 38 s each on 4 vCPUs (AMD EPYC), summing to 17 min.", "r²SCAN single point, 112 runs (32 atoms, 32 k-points): 18 to 44 s each on 16 vCPUs (AMD EPYC), summing to 53 min.", "r²SCAN DFPT permittivity and Born charges with their ground state (16 atoms, 49 k-points, further k-points of its own for the field's response): 19 s on 16 vCPUs (AMD EPYC).", "phonopy, phonon spectrum and thermal properties from given force constants (16 atoms): 8 s on 4 vCPUs (AMD EPYC).", "phonopy, phonon density of states from given force constants (16 atoms): 4 s on 4 vCPUs (AMD EPYC).", "phonopy, phonon dispersion from given force constants (16 atoms): 2 s on 4 vCPUs (AMD EPYC).", "Together these used 15 vCPU-hours."]}}